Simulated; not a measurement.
{"series": "Adsorption of SiCl4 on the Cl-ended (100) faces of Si and Ge", "what_changes": "the share of Ge", "about": "These values are gathered from the members' own records, and the series may have further members that aren't given here. A pair of members is compared in the methods that have both. The methods disagree on it if two put it in opposite orders, each by more than any stated margin, and it's otherwise too close to tell if one is within that margin. Signs are counted likewise. A percentage is null where the mean size is within the margin. Agreement between methods doesn't show that they're right.", "quantities": [{"quantity": "adsorption energy, in eV", "methods_and_checks": ["Plane-wave PAW DFT, with one adsorbate in a periodic slab's cell. A learned potential proposed the poses, r²SCAN+rVV10 relaxed the best, and the other functionals took its lowest structure, which they relaxed again on metals and left as it was elsewhere, so another form may be lower in them. Each value is for the lowest structure found in which the adsorbate stays whole, counted from the clean slab and the free adsorbate, and is negative for binding. A member that reacted in every start, or in effect in its lowest structure, is missing. Reactions weren't searched for and no barrier was calculated, so a member with no remark on a lower product may be only metastable too. Members can also differ in their cell, as each one's coverage shows, and unlike surfaces in their slab's thickness and in how fully they're ended."], "members": [{"member": "Si(100)-(2×1), with one Cl on each dimer atom", "note": "0.8 per nm²; no bond to the surface; its class is unchecked against measurements", "r²SCAN+rVV10": -0.28, "rev-vdW-DF2": -0.26, "RPBE-D3": -0.25, "HSE06-D3": -0.36, "ωB97M-V": -0.32}, {"member": "Si₀.₅Ge₀.₅(100)-(2×1), with one Cl on each dimer atom", "note": "0.8 per nm²; no bond to the surface; its class is unchecked against measurements", "r²SCAN+rVV10": -0.29, "rev-vdW-DF2": -0.26, "RPBE-D3": -0.26, "HSE06-D3": -0.36, "ωB97M-V": -0.32}, {"member": "Ge(100)-(2×1), with one Cl on each dimer atom", "note": "0.8 per nm²; no bond to the surface; its class is unchecked against measurements", "r²SCAN+rVV10": -0.27, "rev-vdW-DF2": -0.24, "RPBE-D3": -0.25, "HSE06-D3": -0.35, "ωB97M-V": -0.31}], "agreement": {"margin": 0.05, "all methods": {"on_each_member's_sign": {"agree": 3, "disagree": 0}, "on_each_pair's_order": {"agree": 0, "disagree": 0, "too_close_to_tell": 3}}, "rev-vdW-DF2 against r²SCAN+rVV10": {"on_each_member's_sign": {"agree": 3, "disagree": 0}, "on_each_pair's_order": {"agree": 0, "disagree": 0, "too_close_to_tell": 3}, "mean_difference": 0.0267, "mean_absolute_difference_as_percent_of_the_mean_size": 9.5, "mean_absolute_difference_in_changes_between_members_as_percent_of_their_mean_size": null}, "RPBE-D3 against r²SCAN+rVV10": {"on_each_member's_sign": {"agree": 3, "disagree": 0}, "on_each_pair's_order": {"agree": 0, "disagree": 0, "too_close_to_tell": 3}, "mean_difference": 0.0267, "mean_absolute_difference_as_percent_of_the_mean_size": 9.5, "mean_absolute_difference_in_changes_between_members_as_percent_of_their_mean_size": null}, "HSE06-D3 against r²SCAN+rVV10": {"on_each_member's_sign": {"agree": 3, "disagree": 0}, "on_each_pair's_order": {"agree": 0, "disagree": 0, "too_close_to_tell": 3}, "mean_difference": -0.0767, "mean_absolute_difference_as_percent_of_the_mean_size": 27.4, "mean_absolute_difference_in_changes_between_members_as_percent_of_their_mean_size": null}, "ωB97M-V against r²SCAN+rVV10": {"on_each_member's_sign": {"agree": 3, "disagree": 0}, "on_each_pair's_order": {"agree": 0, "disagree": 0, "too_close_to_tell": 3}, "mean_difference": -0.0367, "mean_absolute_difference_as_percent_of_the_mean_size": 13.1, "mean_absolute_difference_in_changes_between_members_as_percent_of_their_mean_size": null}}}]}